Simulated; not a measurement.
{"formula": "Ba3AgPuS6", "space_group": "R-3c", "property": "orbital make-up of the electronic states", "method": {"name": "r²SCAN+rVV10, with Löwdin's projections of the states", "program": "our DFT code", "known_error": "In our tests on 61 crystals, our DFT code and VASP agreed within 0.05 eV on a centre and 1 point on a share nine times in ten, but another choice of orbitals often changes a share by 10 to 60% of itself, and typically moves a centre by 0.1 eV, or by 0.3 for an early metal's d and 0.7 for a metal's p."}, "notes": ["Our DFT code projects the states on free atoms' orbitals, made orthogonal by Löwdin's method, and our own script averages over energy, so counts and shares are approximate.", "A shell's centre is the mean energy of the middle 80% of its filled states, over all its element's atoms, and its marks are the means around their 10% and 90% points. Its count includes its share of the bonds, so a formally empty shell has one too.", "Energies are from the valence-band top, and states are counted down to −12 eV, or −17 for Ba 5p, Pu 6d and S 3p. A shell may have gaps between its marks, so its centre is a mean and needn't be a level. Weight in a distant band can pull a mark far out, and the centre too.", "In reality the 5f states of Pu are much changed by spin–orbit coupling and by correlation, which are left out, so their figures are only a rough guide.", "The d shell of Pu is wide enough to take in part of the neighbours' states, so its weight in the filled states can be too high.", "These states are calculated without spin–orbit coupling, which would split Ba 5p.", "The remaining notes are on the crystal's structure and ground state.", "A partly filled 5f shell has several states in r²SCAN, and a calculation can end in one that is up to 0.1 eV per atom above the lowest, with another gap and another ranking of the magnetic orders.", "r²SCAN puts the filled 5f levels of plutonium too high and the empty ones too low, so the real gap may be much wider than r²SCAN's.", "r²SCAN+rVV10 can choose the wrong magnetic order, or give one to a crystal that really has none."], "caution": "The crystal's structure or ground state is in some doubt; see the notes after the results.", "structure": {"cell": {"a": 12.175, "c": 13.848}, "sites": [["Ag", "6a", 0, 0, 0.25], ["Ba", "18e", 0.3744, 0, 0.25], ["Pu", "6b", 0, 0, 0], ["S", "36f", 0.0262, 0.1844, 0.3895]], "relaxed_in": "r²SCAN+rVV10", "starting_structure": "a guess, made by putting other elements into another crystal's structure, and relaxing or resizing it with learned potentials"}, "values": {"filled_shells": {"Ag 4d": {"electrons_per_atom": 9.9, "centre_eV": -2.74, "lower_mark_eV": -3.5, "upper_mark_eV": -1.1}, "Ba 5p": {"electrons_per_atom": 6.0, "centre_eV": -12.15, "lower_mark_eV": -12.9, "upper_mark_eV": -11.0}, "Pu 6d": {"electrons_per_atom": 2.9, "centre_eV": null, "lower_mark_eV": null, "upper_mark_eV": -1.9}, "Pu 5f": {"electrons_per_atom": 5.0, "centre_eV": -1.52, "lower_mark_eV": -2.4, "upper_mark_eV": -0.7}, "S 3p": {"electrons_per_atom": 4.9, "centre_eV": -1.86, "lower_mark_eV": -3.3, "upper_mark_eV": -0.5}}, "shares_of_the_band_edges_percent": null}, "ground_state": {"method": "r²SCAN+rVV10", "program": "our DFT code", "energy_above_hull_meV_per_atom": 41, "magnetic_order": "antiferromagnetic"}, "notes_on_the_results": {"notes": ["Part of Pu 6d lies far down, among the s bands, which pull its lower mark down to −12.3 eV, and can pull its centre too, which comes out at −5.02 eV, so neither is given as a value.", "The highest energy at which Ba 5p holds most of the states is −11.72 eV, with no empty range between that and the next filled states.", "A run for this analysis departs from the ground state's: a moment differs by 6.84 μB. So one of the two isn't converged, or they are in different states. For that reason its figures, which follow, don't count as the crystal's values. States within 0.3 eV of the valence-band top: 70% S 3p, 15% Ag 4d, 6% Pu 5f, 5% Ba 5d, 1% Pu 6d and 3% in other orbitals. The highest filled state itself is 75% S 3p, 14% Ag 4d, 4% Pu 5f, 3% Ba 5d and 1% Pu 6d. The d shell of Ba is wide enough to take in part of its neighbours' states, so its share can be too high. States within 0.3 eV of the conduction-band bottom: 73% Pu 5f, 20% S 3p, 3% Ba 5d, 1% Ag 4d and 3% in other orbitals. The lowest empty state itself is 98% Pu 5f. The analysis covers only Ag 4d, Ba 5d, Pu 6d, Pu 5f and S 3p, so any other shell, such as the s of Ag, Ba and Pu, counts among the other orbitals, however large its part. In reality the 5f states of Pu are much changed by spin–orbit coupling and by correlation, which are left out, so their figures are only a rough guide.", "The remaining notes are on the crystal's structure and ground state.", "The ground state's moments on plutonium are the spins alone, without the orbital moments that spin–orbit coupling brings. The real moments on plutonium, and their order, may be quite different, or they may vanish."]}, "run_times": {"this_property": ["Our DFT code, r²SCAN+rVV10 single point with density of states, 4 runs (22 atoms, 7×7×7 k-mesh for the density of states, spin-polarised): from 3.4 min (5×5×5 k-mesh) to 11 min (4×4×4 k-mesh) on 16 vCPUs, summing to 35 min.", "Our DFT code, r²SCAN+rVV10 single point with density of states (22 atoms, 5×5×5 k-mesh, 7×7×7 k-mesh for the density of states, spin-polarised): 5.9 min on 32 vCPUs (Intel Xeon).", "Together these used 13 vCPU-hours.", "Of these, the runs added for the analysis of the shells (methods run: r²SCAN+rVV10) used 7.0 vCPU-hours.", "Of these, the runs added for the analysis of the band edges (methods run: r²SCAN+rVV10) used 5.6 vCPU-hours.", "A calculation may also rest on runs that weren't added for it."]}}